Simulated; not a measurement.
{"reaction": "SiH(CH3)3 + H → SiH(CH2)(CH3)2 + H2", "what": "Abstraction in the gas: H takes H from C.", "about": "One reaction of two uncharged molecules in the gas. The first is a precursor for atomic layer or chemical vapour deposition, a fragment of one or the product of its earlier exchanges, and the other a co-reactant, etchant, by-product or radical that it may meet. Such reactions run where doses overlap, and are only analogues of those on a surface. The reaction was listed by rule, so the same pair may react faster in another way, and its molecules may never have been made. Each is taken as a monomer, though some, such as BH3 and many of Al's, dimerise. Formulas show which atoms are joined, and no multiple bonds.", "method": {"program": "PySCF 2.15.1, in Gaussian basis sets with density fitting. Elements beyond Kr have scalar-relativistic core potentials, and lighter ones no relativity.", "search": "The learned potential OrbMol-v2 searched each molecule's shapes, conformers and spins. It sought the path from random guesses with the bonds half made, and by drawing the free molecules together, and followed each saddle down on both sides. Isomers of one complex are taken to interconvert freely.", "structures": "The lowest few forms of each molecule and the lowest path's saddles were relaxed in ωB97X-D3(BJ), in def2-TZVP with def2-SVP on C and H. So were that path's intermediates, and the reactants' complex and the deepest one where the potential binds them by over 34 kJ/mol, in one whole spin. That functional also gave the harmonic vibrations (by finite differences), the dipoles, the Mayer bond orders and the Hirshfeld charges, whose free atoms are spherical, spin-restricted Hartree–Fock ones.", "energies": "Single points on those structures in def2-TZVPD, with no counterpoise correction. ωB97M-V is the main method, and each molecule has the spin that is lowest in it. Open shells are unrestricted, and so is a singlet saddle, pair's complex or molecule with a partly filled d shell, where ωB97X-D3(BJ) finds that lower. Those states were tested for stability only in that functional, from which the others start. The d⁰ molecules of Cr, Ru and Os were tested too, unless a doubt says otherwise, but are taken as open shells only where all four functionals prefer that by 8 kJ/mol or more, since exact exchange favours it. Other singlet molecules are restricted and untested. r²SCAN has no exact exchange, and usually puts barriers too low. Spin–orbit coupling is left out, but for the levels of free O, OH and halogen atoms, which are from separate first-order PBE0 runs in our DFT code.", "CCSD(T)": "On restricted Hartree–Fock orbitals with a frozen core, in def2-TZVPP, plus MP2's change on going to def2-QZVPP. It isn't extrapolated to a complete basis. Transition metals' outer s and p shells, and the d shells of Ga to Br and In to I, are correlated in these valence bases with no counterpoise correction, which overbinds their saddles and complexes (by up to 26 kJ/mol, or 39%, in a few tests in MP2).", "thermal_terms": "Ideal gases at 1 bar, of rigid rotors with unscaled harmonic vibrations, each in one conformer. The entropy of modes under about 100 cm⁻¹ is damped by Grimme's formula. All the methods share these terms.", "rates": "Transition-state theory from the free reactants over each saddle, with Eckart's tunnelling. That is in series with their meeting, as hard spheres 5 Å across, and with the products' parting, by detailed balance with such a meeting (or for a single product, with its falling apart at kT/h). They're forward rates, in the limit of high pressure, with any complex in a steady state. An error of 10 kJ/mol changes one eightfold at 300 °C. The shared entropies' error can be tenfold too, and isn't in the spread."}, "known_errors": ["Against measurements on small molecules, ωB97M-V missed three of our five marks. Its reaction enthalpies are off by 7 kJ/mol on average (8%) in 27 cases with no transition metal, which passed, and by 20 (24%) in 14 with one, which missed. Its 16 rates of abstraction are off threefold on average, which passed. Its 12 other rates are off twentyfold, and their changes between like cases by 106%, which missed. The worst are its only two of transition metals: Ti(NMe2)4 with NH3 is ten million times too slow, for no known reason, and Fe(CO)4 with H2, which changes spin, 20,000 times too fast. Its 20 activation energies are off by 7 kJ/mol (42%), which missed. In that order CCSD(T), which lacks that Ti case, is off by 6%, 16%, elevenfold, eightfold and 21%. Four more cases have no calculated rate. Nearly all the rates are of silanes and germanes, and none is of Mo, W, Ru, Rh or Ir, nor of an exchange between centres, a silylation, an addition to an oxo or a transfer of O.", "In 47 random cases with a rate, most of them small, a separate search from other random starts gave one over ten times higher in 1 (2%), by 300,000 times, and over ten times lower in 2.", "DFT refines only the potential's lowest saddle for a stage, unless that fails. "], "molecules": {"SiH(CH3)3": {"spin": "singlet", "reacting_bonds": ["C–H 1.10 Å, order 0.93"], "charges_e": ["C -0.24"], "dipole_D": 0.64, "symmetry_number": 3}, "H": {"spin": "doublet", "dipole_D": 0.0, "symmetry_number": 1}, "SiH(CH2)(CH3)2": {"spin": "doublet", "dipole_D": 0.62, "symmetry_number": 1}, "H2": {"spin": "singlet", "reacting_bonds": ["H–H 0.76 Å, order 1.00"], "dipole_D": 0.0, "symmetry_number": 2}}, "reaction_enthalpy_at_298_K_kJ_mol": {"ωB97M-V": -7.0, "PW6B95-D3(BJ)": -9.5, "PBE0-D3(BJ)": -4.1, "r²SCAN-D4": -23.7, "CCSD(T)": -12.5, "range": "19.6 kJ/mol, 173% of their mean size", "signs": "agree"}, "of_which_zero_point_kJ_mol": -9.9, "reaction_entropy_at_298_K_J_mol_K": 34.4, "ωB97M-V_reaction_free_energy_at_1_bar_kJ_mol": {"100 °C": -19.7, "200 °C": -23.1, "300 °C": -26.5, "400 °C": -30.0}, "paths": [{"whole_spin": "doublet", "tries": 160, "path": "The lowest found. A lower one may exist.", "stages": [{"saddle_between": "the reactants' complex and the products' complex, by descents on the potential, whose saddle is like this one", "imaginary_mode_cm-1": "1419i", "enthalpy_over_the_free_reactants_at_298_K_kJ_mol": {"ωB97M-V": 36.8, "PW6B95-D3(BJ)": 28.4, "PBE0-D3(BJ)": 24.5, "r²SCAN-D4": 8.2, "CCSD(T)": 37.4, "range": "29.2 kJ/mol, 108% of their mean size", "signs": "agree"}, "of_which_zero_point_kJ_mol": -6.0, "entropy_at_298_K_J_mol_K": -87.6, "parting": ["C–H 1.38 Å, order 0.44"], "forming": ["H–H 0.94 Å, order 0.52"], "charge_on_the_first_reactants_atoms_e": 0.02, "spin_on_them": 0.6, "structure_Å": "C 0.00 0.00 0.00; H -0.74 -0.42 -0.70; H -0.48 0.81 0.57; H 0.28 -0.79 0.71; Si 1.50 0.62 -0.93; H 2.48 1.19 0.04; C 2.31 -0.76 -1.89; H 2.64 -1.57 -1.22; H 1.61 -1.19 -2.62; H 3.19 -0.40 -2.44; C 0.97 1.96 -2.12; H 0.11 1.31 -2.97; H 1.72 2.35 -2.82; H 0.33 2.77 -1.73; H -0.48 0.91 -3.58"}]}], "rates": {"°C": [100, 200, 300, 400], "log10_rate_constant_cm3_per_molecule_and_s": {"ωB97M-V": [-15.5, -14.5, -13.8, -13.3], "PW6B95-D3(BJ)": [-14.4, -13.6, -13.0, -12.6], "PBE0-D3(BJ)": [-13.8, -13.2, -12.7, -12.3], "r²SCAN-D4": [-11.7, -11.4, -11.2, -11.1], "CCSD(T)": [-15.6, -14.6, -13.9, -13.3], "range": [3.9, 3.2, 2.7, 2.2]}, "ωB97M-V_log10_chance_per_collision": [-6.9, -5.9, -5.2, -4.7], "ωB97M-V_limited_at_300_°C_by": "a saddle", "ωB97M-V_tunnelling_factor_at_the_highest_saddle": [4.2, 2.4, 1.8, 1.5]}, "run_times": ["search over shapes, conformers and spins, with the learned potential OrbMol-v2, 3 runs (2 to 14 atoms): 12 to 17 s each on 4 vCPUs (Intel Xeon).", "ωB97X-D3(BJ) relaxations and vibrations, and single points in four functionals, in PySCF, 4 runs (1 to 14 atoms): 3 to 467 s each on 4 vCPUs (AMD EPYC).", "search for a reaction's path, with the learned potential OrbMol-v2, 2 runs (15 atoms): 135 to 250 s each on 16 vCPUs (AMD EPYC, Intel Xeon).", "ωB97X-D3(BJ) saddle search and vibrations, and single points in four functionals, in PySCF (15 atoms): 558 s on 4 vCPUs (AMD EPYC).", "CCSD(T) in a triple-zeta basis, and MP2 in that and a quadruple-zeta one, in PySCF, 2 runs (13 to 15 atoms): 1,046 to 1,277 s each on 16 vCPUs (AMD EPYC).", "CCSD(T) in a triple-zeta basis, and MP2 in that and a quadruple-zeta one, in PySCF (14 atoms): 525 s on 8 vCPUs (Intel Xeon).", "CCSD(T) in a triple-zeta basis, and MP2 in that and a quadruple-zeta one, in PySCF, 2 runs (1 to 2 atoms): 2 to 4 s each on 4 vCPUs (AMD EPYC)."]}